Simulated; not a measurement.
{"material": "P2₁ HfZrO₄(001) [ferroelectric hafnia (100)] on Fm-3m LiCl(100)", "family": "junctions of semiconductors and insulators", "design": {"substrate": "LiCl", "film": "HfZrO4 P2_1", "fit": 1}, "method": "One abrupt interface between two stoichiometric slabs in vacuum, at 0 K, with the film strained to the substrate. Indices are on the axes of each space group's standard setting. Each crystal was relaxed beforehand in r²SCAN+rVV10 in VASP. The learned potential PET-MAD ranked its faces and endings, and with D3 chose the arrangement, and but for magnetic metals and some other magnets set the film's thinning and inner displacements and each slab's far face, which DFT holds as they are. r²SCAN+rVV10 in our DFT code (PAW, 480 eV, dipole correction) relaxed up to 6 Å on each side of the interface, and the same atoms of each slab alone, for up to three pairs of endings. The values are those of the pair with the highest work of separation less the cost of its two cuts, which is the potential's less what the bare slabs gain in DFT. Band edges are those of the unstrained bulk crystals in HSE06, plus any spin–orbit shift from r²SCAN in VASP, lined up by the atoms' potentials in each slab's middle, and followed to the interface along any field there.", "check_against_measurements": {"summary": "The valence offsets were compared with published measurements on 103 pairs, whatever face was measured, and the conduction offsets on 40, many of them derived from measured gaps. They were 0.91 and 0.93 eV off (root mean square). Half of the valence offsets were within 0.38 eV, but 19 missed by over 1 eV, and the worst by 3.9 eV. Sorted afterwards, those with a face that is said to be made neutral by a partly filled plane, or with a warning of a field, did no better than predicting no change, and those with a gap of over 6 eV were about 1.2 eV off. The work and the dipole are unchecked. About a fifth of the library was added after this comparison: most of its magnets, ordered alloys and semimetals, every crystal of over 24 atoms, and those with Pr, Nd or a noble gas.", "properties": {"valence offset": {"bar": "missed, with a mean error in a change of 0.92 eV, against a bar of 0.35 and 1.76 for predicting no change", "least_change_taken_as_resolved": "0.95 eV"}, "conduction offset": {"bar": "missed, with a mean error in a change of 0.70 eV, against a bar of 0.35 and 1.42 for predicting no change", "least_change_taken_as_resolved": "0.95 eV"}}}, "known_limit": "Our DFT code often warns that a k-mesh, which is shifted off Γ, lacks the crystal's symmetry. For 107 bulk crystals with that warning, the HSE06 gaps were within 0.1 eV of VASP's. Its effect on the slabs is untested.", "warnings": ["Under this face, HfZrO₄'s ordered cell has planes with unlike shares of Hf and Zr, where a random alloy's are alike. So its bare levels and the values belong to this ordering and ending, and needn't be the alloy's.", "HfZrO₄ is a small ordered cell, which stands for a crystal whose mixed atoms are usually disordered. Its gap and band edges may differ from a random one's by a few tenths of an eV.", "Nothing tests how far the two crystals would react in time, or whether this interface could be grown. Other faces, endings or oxygen contents can give very different values."], "caution": "Some of these results are doubtful; see the notes after them.", "substrate": {"formula": "LiCl", "space_group": "Fm-3m", "lattice_lengths_A": [5.083, 5.083, 5.083], "face": "(100)", "cells_in_the_ending": 1, "outer_planes_before_relaxing": "LiCl, LiCl at 2.5 Å", "on_the_relaxed_bare_face": "each element's outermost atom lies at a depth of 0.0 Å for Cl and 0.2 Å for Li", "hse06_gap_eV": 7.89, "r2scan_rvv10_gap_without_spin_orbit_coupling_eV": 7.33, "spin_orbit_coupling_included": false, "bare_ionisation_energy_eV": 7.86, "bare_electron_affinity_eV": -0.03}, "film": {"formula": "HfZrO4", "space_group": "P2_1", "lattice_lengths_A": [5.039, 5.06, 5.247], "face": "(001)", "cells_in_the_ending": 1, "outer_planes_before_relaxing": "O, O at 0.5 Å, Hf at 1.0 Å, Hf at 1.4 Å (the cut goes through a plane of O₂, and leaves it partly filled, with O)", "on_the_relaxed_bare_face": "each element's outermost atom lies at a depth of 0.0 Å for O, 0.9 Å for Hf and 3.5 Å for Zr", "note": "The lattice lengths are the unstrained crystal's, and the bare levels the strained film's.", "hse06_gap_eV": 5.72, "r2scan_rvv10_gap_without_spin_orbit_coupling_eV": 4.6, "spin_orbit_coupling_included": true, "bare_ionisation_energy_eV": 8.73, "bare_electron_affinity_eV": 3.01}, "fit": "1 cell of HfZrO₄(001) on 2 of LiCl(100), with [010] along [001], in 25.8 Å² and 80 atoms; the film is strained by +0.9% and +0.4% in the plane and −0.3% along its normal", "values": {"valence_offset_eV": 0.11, "conduction_offset_eV": -2.06, "work_of_separation_J_per_m2": 1.15, "shortest_distance_across_A": 1.86, "interface_dipole_eV": 0.97, "alignment": "between types I and II, as the two valence edges are nearly level"}, "standard_errors": {"work_of_separation_J_per_m2": 0.02, "interface_dipole_eV": 0.07}, "definitions": {"valence_offset_eV": "The film's valence edge less the substrate's.", "conduction_offset_eV": "The film's conduction edge less the substrate's.", "work_of_separation_J_per_m2": "The energy to part the interface into two relaxed slabs, with the film still strained.", "shortest_distance_across_A": "The shortest distance between an atom of the substrate and one of the film.", "interface_dipole_eV": "How far joining raises the film's levels against the substrate's, from where a common vacuum level puts them.", "standard_errors": "Rough allowances for tied endings, a field in a slab, charge in r²SCAN's bands or a semimetal's gap on the k-mesh. They aren't statistical, and leave out the method's own error."}, "search": ["the learned potential PET-MAD, with D3's dispersion, relaxed 32 placings of 2 pairs of endings, and has a work of separation of 1.13 J/m² for this one", "LiCl ends, before relaxing and in one cell of its face, in LiCl, LiCl at 2.5 Å", "HfZrO₄ ends, before relaxing and in one cell of its face, in O, O at 0.5 Å, Hf at 1.0 Å, Hf at 1.4 Å (the cut goes through a plane of O₂, and leaves it partly filled, with O)", "HfZrO₄'s indices are on its ordered cell's axes, and its (001) is the (100) face of its parent ferroelectric hafnia", "HfZrO₄ is chiral, and the search may have laid it in either hand"], "other_endings": ["in the same DFT with HfZrO₄ ending in O, O at 0.5 Å, Zr at 1.1 Å, Zr at 1.4 Å (the cut goes through a plane of O₂, and leaves it partly filled, with O), which ranks 0.04 J/m² behind: valence offset +0.12 eV, conduction offset −2.05 eV, dipole +0.83 eV and work of separation 1.11 J/m², with a bare ionisation energy of 8.57 eV for HfZrO₄ and O–Li nearest across (its joined cell's furthest atom, of O, moved 0.51 Å)", "another pair of endings ties with the first, in this ranking or in the potential's alone, so its values could have come first"], "bonding": "shortest distance across 1.86 Å (O–Li, the film's atom first); contacts within 1.17 times their covalent radii and 0.7 Å of both atoms' shortest: O–Li 7.7 per nm² at 1.86–1.91 Å, Hf–Cl 7.7 per nm² at 3.07–3.08 Å", "structure": {"cell_A": [[3.594, 3.594, 0.0], [-3.594, 3.594, 0.0], [0.0, 0.0, 53.76]], "symbols": "Li Cl Li Cl Li Cl Li Cl Li Cl Li Cl Li Cl Li Cl Li Cl Li Cl Li Cl Li Cl Li Cl Li Cl Li Cl Li Cl O O Zr Zr O O O O Hf Hf O O O O Zr Zr O O O O Hf Hf O O O O Zr Zr O O O O Hf Hf O O O O Zr Zr O O O O Hf Hf O O", "substrate_atoms": 32, "positions_from_the_learned_potential_A": [[-1.79, 5.39, 7.05], [-3.59, 3.59, 6.88], [-3.58, 3.6, 9.42], [-1.8, 5.39, 9.48], [1.8, 1.8, 12.0], [0.0, 0.0, 12.0], [0.0, 0.0, 14.54], [1.8, 1.8, 14.54], [1.8, 1.8, 17.09], [0.0, 0.0, 17.09], [0.0, 0.0, 19.63], [1.8, 1.8, 19.63], [-1.77, 5.4, 22.17], [0.01, 0.02, 22.17], [0.04, 0.1, 24.73], [-1.71, 5.42, 24.7], [-1.79, 1.8, 7.05], [0.0, 3.59, 6.88], [0.01, 3.6, 9.42], [1.8, 5.39, 9.48], [-1.8, 1.8, 12.0], [-0.0, 3.59, 12.0], [-0.0, 3.59, 14.54], [-1.8, 1.8, 14.54], [-1.8, 1.8, 17.09], [-0.0, 3.59, 17.09], [-0.0, 3.59, 19.63], [-1.8, 1.8, 19.63], [1.76, 5.39, 22.16], [-0.01, 3.58, 22.14], [-0.01, 3.5, 24.62], [1.7, 5.36, 24.76], [1.72, 5.43, 46.88], [1.87, 1.89, 46.71], [-1.82, 3.58, 45.93], [1.76, 3.67, 45.78], [0.03, 0.42, 45.09], [-0.1, 3.67, 44.82], [1.67, 5.5, 44.29], [1.88, 2.23, 43.97], [-0.08, 1.85, 43.36], [0.02, 5.37, 43.06], [-3.09, 3.73, 42.48], [0.08, 3.48, 42.07], [1.88, 5.28, 41.75], [-1.18, 5.54, 41.28], [-1.8, 3.54, 40.74], [1.68, 3.65, 40.42], [0.08, 0.67, 39.88], [-0.19, 3.73, 39.35], [1.61, 5.53, 39.17], [1.89, 2.42, 38.65], [-0.11, 1.86, 38.13], [0.01, 5.33, 37.8], [-3.02, 3.74, 37.27], [0.09, 3.46, 36.75], [1.88, 5.27, 36.58], [-1.18, 5.54, 36.05], [-1.8, 3.54, 35.51], [1.68, 3.65, 35.18], [0.08, 0.67, 34.65], [-0.19, 3.73, 34.11], [1.61, 5.53, 33.94], [1.89, 2.42, 33.42], [-0.11, 1.86, 32.9], [0.02, 5.33, 32.57], [-3.02, 3.74, 32.04], [0.09, 3.47, 31.57], [1.86, 5.28, 31.25], [-1.24, 5.51, 30.83], [-1.79, 3.57, 30.24], [1.69, 3.63, 29.96], [0.06, 0.5, 29.36], [-0.13, 3.58, 29.02], [1.62, 5.42, 28.44], [1.88, 2.13, 28.21], [-0.04, 1.83, 27.59], [-0.03, 5.33, 27.26], [0.06, 0.08, 26.63], [-0.09, 3.51, 26.47]], "relaxed_positions_A": [[-1.79, 5.39, 7.05], [-3.59, 3.59, 6.88], [-3.58, 3.6, 9.42], [-1.8, 5.39, 9.48], [1.8, 1.8, 12.0], [0.0, 0.0, 12.0], [0.0, 0.0, 14.54], [1.8, 1.8, 14.54], [1.8, 1.8, 17.09], [0.0, 0.0, 17.09], [0.0, 0.0, 19.63], [1.8, 1.8, 19.63], [-1.77, 5.4, 22.17], [0.01, 0.02, 22.17], [0.04, 0.1, 24.73], [-1.72, 5.42, 24.71], [-1.79, 1.8, 7.05], [0.0, 3.59, 6.88], [0.01, 3.6, 9.42], [1.8, 5.39, 9.48], [-1.8, 1.8, 12.0], [0.0, 3.59, 12.0], [0.0, 3.59, 14.54], [-1.8, 1.8, 14.54], [-1.8, 1.8, 17.09], [0.0, 3.59, 17.09], [0.0, 3.59, 19.63], [-1.8, 1.8, 19.63], [1.77, 5.39, 22.16], [-0.0, 3.58, 22.15], [-0.01, 3.51, 24.61], [1.72, 5.36, 24.77], [1.71, 5.42, 46.88], [1.86, 1.89, 46.7], [-1.83, 3.57, 45.92], [1.75, 3.67, 45.78], [0.03, 0.42, 45.08], [-0.11, 3.66, 44.81], [1.66, 5.5, 44.28], [1.87, 2.23, 43.97], [-0.09, 1.85, 43.36], [0.02, 5.36, 43.05], [-3.09, 3.73, 42.47], [0.08, 3.47, 42.07], [1.87, 5.28, 41.75], [-1.19, 5.54, 41.27], [-1.81, 3.53, 40.74], [1.68, 3.65, 40.41], [0.08, 0.66, 39.87], [-0.19, 3.73, 39.34], [1.6, 5.53, 39.17], [1.88, 2.42, 38.65], [-0.12, 1.86, 38.12], [0.01, 5.32, 37.79], [-3.02, 3.74, 37.26], [0.08, 3.46, 36.75], [1.87, 5.26, 36.57], [-1.19, 5.53, 36.04], [-1.8, 3.53, 35.5], [1.68, 3.64, 35.18], [0.08, 0.66, 34.64], [-0.19, 3.73, 34.11], [1.6, 5.53, 33.93], [1.88, 2.42, 33.42], [-0.12, 1.86, 32.89], [0.01, 5.32, 32.56], [-3.02, 3.74, 32.03], [0.09, 3.46, 31.57], [1.86, 5.28, 31.25], [-1.24, 5.51, 30.83], [-1.79, 3.56, 30.24], [1.7, 3.62, 29.95], [0.06, 0.51, 29.36], [-0.12, 3.61, 29.01], [1.62, 5.44, 28.45], [1.86, 2.13, 28.22], [-0.05, 1.83, 27.58], [-0.04, 5.32, 27.29], [0.06, 0.07, 26.64], [-0.08, 3.52, 26.47]], "largest_force_eV_per_A": 0.024}, "notes_on_the_results": {"warnings": ["HfZrO₄'s bare levels, and so the dipole, are those of its partly filled plane, and may be far from a real surface's. So may the line-up, where the crystals hardly bond."]}, "run_times": ["structure search with the learned potential PET-MAD and D3 (80 atoms): 214 s on 16 vCPUs (Intel Xeon).", "r²SCAN+rVV10 potentials and edges of a bulk crystal in our DFT code, 2 runs (2 to 12 atoms): 7 to 9 s each on 16 vCPUs (AMD EPYC).", "HSE06 band edges of a bulk crystal in our DFT code, 2 runs (2 to 12 atoms): 4 to 15 s each on 16 vCPUs (AMD EPYC, Intel Xeon).", "r²SCAN+rVV10 relaxation of a slab in our DFT code, 5 runs (32 to 80 atoms): 33 to 225 s each on 16 vCPUs (Intel Xeon).", "r²SCAN+rVV10 single point of a slab in our DFT code, 5 runs (32 to 80 atoms): 12 to 75 s each on 16 vCPUs (AMD EPYC, Intel Xeon)."]}